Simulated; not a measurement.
{"formula": "Gd2WO6", "space_group": "P2/c", "property": "effective masses", "method": {"name": "r²SCAN without spin–orbit coupling or phonons, as the bare bands' conductivity masses, averaged over each edge's carriers at 300 K", "program": "The DFT code and BoltzTraP2 26.3.1", "known_error": "We have no test on magnets or on bands as narrow as its electrons' and holes', whose masses depend strongly on the functional, and whose real carriers often hop as small polarons."}, "notes": ["A carrier's mass is the harmonic mean over directions.", "The distance to the next band is the least at one k-point, among the states within 0.1 eV of the edge.", "Spin–orbit coupling on its heavy atoms can change the masses markedly.", "The moments are held in their order, which a real crystal may have lost at 300 K. Another order, even of nearly the same energy, can halve or double a heavy mass.", "Values are capped at 50 mₑ. A heavier mass is only rough, and the interpolation's noise can make it far too light.", "Coordinates of k are in the reciprocal axes of the conventional cell.", "The remaining notes are on the crystal's structure and ground state.", "In a wide-gap oxide of Ti, V, Nb, Ta, Mo or W, the gap in r²SCAN is typically 0 to 15% below the measured edge of absorption, by our tests.", "r²SCAN can choose the wrong magnetic order, or give one to a crystal that really has none."], "caution": "Some of these results are doubtful; see the notes after them.", "values": {"electron_mass_mₑ": 5.6, "electron_masses_by_direction_mₑ": {"at 2° from [10−1]": 4.4, "along b": 5.5, "at 21° from [101]": 8.2}, "electron_density_of_states_mass_mₑ": 5.4, "effective_density_of_conduction_states_at_300_K_per_cm3": 3.2e+20, "conduction_bottom_at": "zone-boundary point k = (0.5, 0, −0.5)", "distance_to_the_next_conduction_band_of_its_spin_eV": 0.0, "hole_mass_mₑ": 8.7, "hole_masses_by_direction_mₑ": {"along b": 3.7, "along a": 16, "normal to the ab plane": "over 50"}, "hole_density_of_states_mass_mₑ": 7.1, "effective_density_of_valence_states_at_300_K_per_cm3": 4.8e+20, "valence_top_at": "zone-boundary point k = (0.5, 0, 0)", "distance_to_the_next_valence_band_of_its_spin_eV": 0.02}, "structure": {"cell": {"a": 7.702, "b": 5.405, "c": 11.492, "beta": 104.12}, "sites": [["Gd", "2e", 0, 0.1825, 0.25], ["Gd", "2f", 0.5, 0.2363, 0.25], ["Gd", "4g", 0.2991, 0.3085, 0.9229], ["W", "4g", 0.2208, 0.248, 0.6128], ["O", "4g", 0.0069, 0.1414, 0.889], ["O", "4g", 0.1362, 0.3483, 0.4544], ["O", "4g", 0.2092, 0.4909, 0.2266], ["O", "4g", 0.2826, 0.0378, 0.7691], ["O", "4g", 0.3527, 0.0142, 0.0703], ["O", "4g", 0.4354, 0.4624, 0.6038]], "relaxed_in": "r²SCAN", "starting_structure": "a guess, made by putting other elements into another crystal's structure, and relaxing or resizing it with learned potentials"}, "ground_state": {"method": "r²SCAN", "program": "dft", "energy_above_hull_meV_per_atom": 0, "magnetic_order": "antiferromagnetic", "kind_of_order_is_decided_in_this_method": false}, "notes_on_the_results": {"notes": ["Holes, whose edge lies at the zone-boundary point k = (0.5, 0, 0): 3.68 mₑ along b, 15.9 along a and 120 normal to the ab plane, with a harmonic mean of 8.75. Their density-of-states mass, with all bands and valleys, is 7.11 mₑ. At the edge's own wavevector, the next band of its spin lies 0.17 eV lower. Among the states within 0.1 eV of the edge, that vertical distance falls to about 0.02 eV.", "A check of the slopes at some points suggests that the interpolation makes the electrons about 10% too heavy.", "The remaining notes are on the crystal's structure and ground state.", "The magnetic order is undecided, since the lowest states are too close to rank with confidence."]}, "run_times": {"this_property": ["r²SCAN single point with band energies, 8 runs (36 atoms, 105 k-points, spin-polarised): from 98 s (bands at 19 k-points) to 4.9 min (bands at 160 k-points) on 16 vCPUs (AMD EPYC), summing to 28 min.", "BoltzTraP2, band interpolation and Boltzmann transport (36 atoms, 32 bands, 277 irreducible k-points): 10 s on 4 vCPUs (AMD EPYC).", "Together these used 7.5 vCPU-hours."]}}